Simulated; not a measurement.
{"formula": "Ca3Gd2Sb3O14", "space_group": "C2/m", "property": "magnetic ground state among collinear orders", "method": {"name": "r²SCAN", "program": "dft", "known_error": "On compounds whose moments are Gd's in our tests, it told rightly whether a magnet has a net moment or is an antiferromagnet in 74 of 88, and gave a net moment to 14 of the 68 antiferromagnets. Its competing phases and elements may have used any of our builds. Put on one zero, their energies agreed within 0.13 meV per atom in nine of ten, but about one magnetic run in fifty ended in another state."}, "notes": ["The moments are spins alone, and a site's is that within a sphere whose radius is about 0.4 of its atom's shortest bond.", "A label such as O1 counts that element's sites, in the structure's order.", "The values with spin–orbit coupling rest on a further run, with no atom moved and the spins started along c. All the others leave it out.", "The polarisation is averaged over about 0.1 eV.", "Without a U, r²SCAN can turn an insulating oxide or halide with moments into a metal.", "r²SCAN can choose the wrong magnetic order in a metal."], "caution": "Some of these results are doubtful; see the notes after them.", "structure": {"cell": {"a": 12.838, "b": 7.438, "c": 7.364, "beta": 124.49}, "sites": [["Ca", "2a", 0, 0, 0], ["Ca", "2b", 0, 0.5, 0], ["Ca", "2c", 0, 0, 0.5], ["Gd", "4f", 0.25, 0.25, 0.5], ["Sb", "2d", 0, 0.5, 0.5], ["Sb", "4e", 0.25, 0.25, 0], ["O", "4i", 0.1303, 0, 0.3886], ["O", "4i", 0.1865, 0, 0.9111], ["O", "4i", 0.4, 0, 0.6244], ["O", "8j", 0.1114, 0.298, 0.6854], ["O", "8j", 0.1412, 0.2668, 0.1055]], "relaxed_in": "r²SCAN", "starting_structure": "a guess, made by putting other elements into another crystal's structure, and relaxing or resizing it with learned potentials"}, "values": {"magnetic_order": "ferromagnetic", "kind_of_order_is_decided_in_this_method": false, "net_moment_μB_per_formula_unit": 13.0, "magnetisation_T": 0.52, "site_moments_μB": {"Gd": 6.8, "O1": -0.21, "O2": -0.05, "O3": -0.04, "O5": -0.07}, "spin_polarisation_at_fermi_level_percent": 98, "whole_band_gap_of_the_insulating_spin_eV": 3.59, "with_spin_orbit": {"sizes_of_spin_moments_μB": {"Gd": 6.77, "O": {"from": 0.02, "to": 0.21}}, "net_spin_moment_μB_per_formula_unit": 12.95}, "without_it_on_the_same_k_points": {"sizes_of_spin_moments_μB": {"Gd": 6.8, "O": {"from": 0.02, "to": 0.21}}, "net_spin_moment_μB_per_formula_unit": 13.0}, "list_of_orders": [{"order": "parallel spins", "energy_meV_per_magnetic_atom": 0}, {"order": "spins opposed in none of the Gd–Gd pairs at 3.72 Å, half at 6.42 Å and none at 6.47 Å", "energy_meV_per_magnetic_atom": 8.2}, {"order": "spins opposed in none of the Gd–Gd pairs at 3.72 Å, none at 6.42 Å and all at 6.47 Å", "energy_meV_per_magnetic_atom": 10.2}, {"order": "spins opposed in none of the Gd–Gd pairs at 3.72 Å, all at 6.42 Å and all at 6.47 Å", "energy_meV_per_magnetic_atom": 12.7}, {"order": "spins opposed in all of the Gd–Gd pairs at 3.72 Å, all at 6.42 Å and all at 6.47 Å", "energy_meV_per_magnetic_atom": 30}]}, "ground_state": {"method": "r²SCAN", "program": "dft", "energy_above_hull_meV_per_atom": 41}, "notes_on_the_results": {"notes": ["By their coarse meshes of k-points, the list's energies can be several meV off.", "The magnetic order is undecided, since the lowest states are too close to rank with confidence. One of them has opposed spins and no net moment, and the values are for another.", "This is the lowest state found from 12 collinear starts. The list's distances and energies, per Gd, are from rougher runs with fewer k-points, on the structure relaxed from parallel spins. With the two compared states relaxed and with the full k-points, the best other state lies 2.8 meV per Gd higher. The list leaves out further states, from +16.2 up.", "The best other state, which lay at +8.2 meV per Gd in the rougher runs, has relaxed into a structure that differs from the ground state's by shifts of up to 0.21 Å. A start with parallel spins that is relaxed from there reaches no clearly lower form.", "The ground state's Fermi level lies about 0.2 eV below a gap of about 3.2 eV, with 1 hole between them for every 22 atoms. A functional without exact exchange, or a high symmetry, can spread out a carrier that the real crystal traps. It is a half-metal, with its gap in the minority spin."]}}